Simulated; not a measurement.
{"formula": "AuNb8Se20", "space_group": "C2/m", "property": "magnetic ground state among collinear orders", "method": {"name": "r²SCAN+rVV10", "program": "dft", "known_error": "On metals with no moment on V to Ni or in an f shell in our tests, it told rightly whether a magnet has a net moment or is an antiferromagnet in 4 of 7, gave moments to 7 of 18 that have no magnetic order, and made weak magnets' moments several times too large. Its competing phases and elements may have used any of our builds. Put on one zero, their energies agreed within 0.13 meV per atom in nine of ten, but about one magnetic run in fifty ended in another state."}, "notes": ["The moments are spins alone, and a site's is that within a sphere whose radius is about 0.4 of its atom's shortest bond.", "A label such as Nb1 counts that element's sites, in the structure's order.", "The values with spin–orbit coupling rest on a further run, with no atom moved and the spins started along c. All the others leave it out."], "caution": "Some of these results are doubtful; see the notes after them.", "values": {"magnetic_order": "ferromagnetic", "kind_of_order_is_decided_in_this_method": false, "net_moment_μB_per_formula_unit": 1.67, "magnetisation_T": 0.029, "site_moments_μB": {"Nb1": 0.25, "Nb2": 0.09, "Nb4": 0.14}, "spin_polarisation_at_fermi_level_percent": -60, "with_spin_orbit": {"sizes_of_spin_moments_μB": {"Nb": {"from": 0.01, "to": 0.25}}, "net_spin_moment_μB_per_formula_unit": 1.62}, "without_it_on_the_same_k_points": {"sizes_of_spin_moments_μB": {"Nb": {"from": 0.01, "to": 0.25}}, "net_spin_moment_μB_per_formula_unit": 1.65}, "list_of_orders": [{"order": "spins opposed in none of the Nb1–Nb1 pairs at 7.31 Å, none at 10.36 Å and all at 12.10 Å", "energy_meV_per_magnetic_atom": -0.8}, {"order": "parallel spins", "energy_meV_per_magnetic_atom": 0}, {"order": "spins opposed in all of the Nb1–Nb1 pairs at 7.31 Å, all at 10.36 Å and none at 12.10 Å", "energy_meV_per_magnetic_atom": 0.1}, {"order": "spins opposed in all of the Nb1–Nb1 pairs at 7.31 Å, none at 10.36 Å and all at 12.10 Å", "energy_meV_per_magnetic_atom": 0.2}]}, "structure": {"cell": {"a": 20.441, "b": 3.463, "c": 19.475, "beta": 107.04}, "sites": [["Au", "2a", 0, 0, 0], ["Nb", "4i", 0.1715, 0, 0.8114], ["Nb", "4i", 0.2263, 0, 0.279], ["Nb", "4i", 0.3489, 0, 0.5558], ["Nb", "4i", 0.4169, 0, 0.0989], ["Se", "4i", 0.0179, 0, 0.1328], ["Se", "4i", 0.0508, 0, 0.3913], ["Se", "4i", 0.098, 0, 0.5174], ["Se", "4i", 0.1223, 0, 0.0063], ["Se", "4i", 0.1736, 0, 0.6772], ["Se", "4i", 0.2433, 0, 0.4278], ["Se", "4i", 0.2891, 0, 0.0857], ["Se", "4i", 0.303, 0, 0.8256], ["Se", "4i", 0.3629, 0, 0.6985], ["Se", "4i", 0.4277, 0, 0.2342]], "relaxed_in": "r²SCAN+rVV10", "starting_structure": "a guess, made by putting other elements into another crystal's structure, and relaxing or resizing it with learned potentials"}, "ground_state": {"method": "r²SCAN+rVV10", "program": "dft", "energy_above_hull_meV_per_atom": 0}, "notes_on_the_results": {"notes": ["By their coarse meshes of k-points, the list's energies can be several meV off.", "The polarisation is averaged over about 0.1 eV, and is negative since it favours the minority spin.", "The magnetic order is undecided, since a further order might lie lower by a rougher run, and the search that included it couldn't be completed. The values are for the lowest of the others. DFT often gives a metal weak moments that the real one lacks, so this one's may not be real.", "No state is clearly lower than this one, of those found from 11 collinear starts. The list's distances and energies, per magnetic atom, are from rougher runs with fewer k-points, on the structure relaxed from parallel spins. With the two compared states relaxed and with the full k-points, the best other state lies 0.4 meV per magnetic atom lower. That is so slight that parallel spins are shown by convention. The list leaves out further states, from +0.7 up. The atoms that count as magnetic here are half of the Nb."]}}